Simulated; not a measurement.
{"material": "P4/nmm PbBrF(001) on P6₃/mmc InGaO₃(11-20)", "family": "junctions of semiconductors and insulators", "design": {"substrate": "InGaO3", "film": "PbBrF", "fit": 1}, "method": "One abrupt interface between two stoichiometric slabs in vacuum, at 0 K, with the film strained to the substrate. Indices are on the axes of each space group's standard setting. Each crystal was relaxed beforehand in r²SCAN+rVV10 in VASP. The learned potential PET-MAD ranked its faces and endings, and with D3 chose the arrangement, and but for magnetic metals and some other magnets set the film's thinning and inner displacements and each slab's far face, which DFT holds as they are. r²SCAN+rVV10 in our DFT code (PAW, 480 eV, dipole correction) relaxed up to 6 Å on each side of the interface, and the same atoms of each slab alone, for up to three pairs of endings. The values are those of the pair with the highest work of separation less the cost of its two cuts, which is the potential's less what the bare slabs gain in DFT. Band edges are those of the unstrained bulk crystals in HSE06, plus any spin–orbit shift, lined up by the atoms' potentials in each slab's middle, and followed to the interface along any field there. The spin–orbit shifts of PbBrF are HSE06's own, on that build. They're how far the whole zone's edges move, against the mean potential, when the coupling is turned on. The spin–orbit shifts of InGaO₃ are from r²SCAN in VASP.", "check_against_measurements": {"summary": "The valence offsets were compared with published measurements on 103 pairs, whatever face was measured, and the conduction offsets on 40, many of them derived from measured gaps. They were 0.91 and 0.93 eV off (root mean square). Half of the valence offsets were within 0.38 eV, but 19 missed by over 1 eV, and the worst by 3.9 eV. Sorted afterwards, those with a face that is said to be made neutral by a partly filled plane, or with a warning of a field, did no better than predicting no change, and those with a gap of over 6 eV were about 1.2 eV off. The work and the dipole are unchecked. About a fifth of the library was added after this comparison: most of its magnets, ordered alloys and semimetals, every crystal of over 24 atoms, and those with Pr, Nd or a noble gas.", "properties": {"valence offset": {"bar": "missed, with a mean error in a change of 0.92 eV, against a bar of 0.35 and 1.76 for predicting no change", "least_change_taken_as_resolved": "0.95 eV"}, "conduction offset": {"bar": "missed, with a mean error in a change of 0.70 eV, against a bar of 0.35 and 1.42 for predicting no change", "least_change_taken_as_resolved": "0.95 eV"}}}, "warnings": ["Nothing tests how far the two crystals would react in time, or whether this interface could be grown. Other faces, endings or oxygen contents can give very different values."], "caution": "Some of these results are doubtful; see the notes after them.", "substrate": {"formula": "InGaO3", "space_group": "P6_3/mmc", "lattice_lengths_A": [3.322, 3.322, 12.027], "face": "(11-20)", "cells_in_the_ending": 1, "outer_planes_before_relaxing": "In₂Ga₂O₆, In₂Ga₂O₆ at 1.7 Å", "on_the_relaxed_bare_face": "each element's outermost atom lies at a depth of 0.0 Å for O, 0.2 Å for In and 0.3 Å for Ga", "hse06_gap_eV": 3.29, "r2scan_rvv10_gap_without_spin_orbit_coupling_eV": 2.19, "spin_orbit_coupling_included": true, "bare_ionisation_energy_eV": 7.2, "bare_electron_affinity_eV": 3.92}, "film": {"formula": "PbBrF", "space_group": "P4/nmm", "lattice_lengths_A": [4.174, 4.174, 7.55], "face": "(001)", "cells_in_the_ending": 1, "outer_planes_before_relaxing": "Br, Pb at 1.2 Å, F₂ at 2.6 Å", "on_the_relaxed_bare_face": "each element's outermost atom lies at a depth of 0.0 Å for Br, 1.3 Å for Pb and 2.7 Å for F", "note": "The lattice lengths are the unstrained crystal's, and the bare levels the strained film's.", "hse06_gap_eV": 3.18, "r2scan_rvv10_gap_without_spin_orbit_coupling_eV": 2.93, "spin_orbit_coupling_included": true, "bare_ionisation_energy_eV": 7.61, "bare_electron_affinity_eV": 4.43}, "fit": "4 cells of PbBrF(001) on 1 of InGaO₃(11-20), with [110] along [1-100], in 69.2 Å² and 182 atoms; the film is strained by +1.9% and −2.5% in the plane and +1.0% along its normal", "values": {"valence_offset_eV": -0.79, "conduction_offset_eV": -0.89, "work_of_separation_J_per_m2": 0.51, "shortest_distance_across_A": 2.77, "interface_dipole_eV": -0.38, "alignment": "staggered (type II), with the lower conduction edge in PbBrF and the higher valence edge in InGaO₃"}, "standard_errors": {}, "definitions": {"valence_offset_eV": "The film's valence edge less the substrate's.", "conduction_offset_eV": "The film's conduction edge less the substrate's.", "work_of_separation_J_per_m2": "The energy to part the interface into two relaxed slabs, with the film still strained.", "shortest_distance_across_A": "The shortest distance between an atom of the substrate and one of the film.", "interface_dipole_eV": "How far joining raises the film's levels against the substrate's, from where a common vacuum level puts them."}, "search": ["the learned potential PET-MAD, with D3's dispersion, relaxed 32 placings, and has a work of separation of 0.46 J/m² for this one", "InGaO₃ ends, before relaxing and in one cell of its face, in In₂Ga₂O₆, In₂Ga₂O₆ at 1.7 Å", "PbBrF ends, before relaxing and in one cell of its face, in Br, Pb at 1.2 Å, F₂ at 2.6 Å"], "other_endings": [], "bonding": "shortest distance across 2.77 Å (Br–In, the film's atom first); contacts within 1.17 times their covalent radii and 0.7 Å of both atoms' shortest: Br–In 2.9 per nm² at 2.77 Å", "structure": {"cell_A": [[5.753, 0.0, 0.0], [0.0, 12.027, 0.0], [0.0, 0.0, 53.76]], "symbols": "In In Ga Ga O O O O O O In In Ga Ga O O O O O O In In Ga Ga O O O O O O In In Ga Ga O O O O O O In In Ga Ga O O O O O O In In Ga Ga O O O O O O In In Ga Ga O O O O O O In In Ga Ga O O O O O O In In Ga Ga O O O O O O In In Ga Ga O O O O O O In In Ga Ga O O O O O O Br Pb F F Pb Br Br Pb F F Pb Br Br Pb F F Pb Br Br Pb F F Pb Br Br Pb F F Pb Br Br Pb F F Pb Br Br Pb F F Pb Br Br Pb F F Pb Br Br Pb F F Pb Br Br Pb F F Pb Br Br Pb F F Pb Br Br Pb F F Pb Br", "substrate_atoms": 110, "positions_from_the_learned_potential_A": [[5.73, 11.67, 7.19], [0.03, 5.65, 7.19], [4.19, 2.96, 7.27], [1.57, 8.97, 7.27], [0.24, 3.33, 7.09], [5.51, 9.35, 7.09], [4.14, 1.07, 7.04], [1.91, 10.85, 6.99], [1.61, 7.08, 7.04], [3.85, 4.84, 6.99], [2.87, 0.06, 8.61], [2.88, 6.08, 8.61], [1.09, 2.98, 8.72], [4.67, 9.0, 8.72], [2.98, 2.9, 8.74], [2.77, 8.91, 8.74], [0.97, 1.01, 8.63], [4.65, 10.97, 8.9], [4.79, 7.02, 8.63], [1.11, 4.96, 8.9], [5.74, 0.05, 10.4], [0.01, 6.07, 10.4], [3.88, 3.02, 10.42], [1.87, 9.03, 10.42], [0.05, 2.94, 10.36], [5.7, 8.95, 10.36], [3.82, 1.06, 10.41], [1.88, 10.99, 10.35], [1.93, 7.07, 10.41], [3.88, 4.97, 10.35], [2.88, 0.0, 12.04], [2.88, 6.01, 12.04], [0.96, 3.01, 12.04], [4.79, 9.02, 12.04], [2.88, 3.01, 12.04], [2.88, 9.02, 12.04], [0.96, 1.05, 12.04], [4.79, 10.98, 12.04], [4.79, 7.07, 12.04], [0.96, 4.96, 12.04], [5.75, 0.0, 13.7], [5.75, 6.01, 13.7], [3.84, 3.01, 13.7], [1.92, 9.02, 13.7], [5.75, 3.01, 13.7], [5.75, 9.02, 13.7], [3.84, 1.05, 13.7], [1.92, 10.98, 13.7], [1.92, 7.07, 13.7], [3.84, 4.96, 13.7], [2.88, 0.0, 15.36], [2.88, 6.01, 15.36], [0.96, 3.01, 15.36], [4.79, 9.02, 15.36], [2.88, 3.01, 15.36], [2.88, 9.02, 15.36], [0.96, 1.05, 15.36], [4.79, 10.98, 15.36], [4.79, 7.07, 15.36], [0.96, 4.96, 15.36], [5.75, 0.0, 17.02], [5.75, 6.01, 17.02], [3.84, 3.01, 17.02], [1.92, 9.02, 17.02], [5.75, 3.01, 17.02], [5.75, 9.02, 17.02], [3.84, 1.05, 17.02], [1.92, 10.98, 17.02], [1.92, 7.07, 17.02], [3.84, 4.96, 17.02], [2.88, 0.0, 18.68], [2.88, 6.01, 18.68], [0.96, 3.01, 18.68], [4.79, 9.02, 18.68], [2.88, 3.01, 18.68], [2.88, 9.02, 18.68], [0.96, 1.05, 18.68], [4.79, 10.98, 18.68], [4.79, 7.07, 18.68], [0.96, 4.96, 18.68], [5.74, 0.05, 20.32], [0.01, 6.07, 20.32], [3.87, 3.02, 20.31], [1.88, 9.03, 20.31], [0.03, 2.94, 20.36], [5.72, 8.95, 20.36], [3.82, 1.05, 20.32], [1.88, 10.99, 20.37], [1.93, 7.07, 20.32], [3.87, 4.98, 20.37], [2.88, 0.07, 22.1], [2.87, 6.08, 22.1], [1.04, 2.98, 22.02], [4.71, 8.99, 22.02], [2.94, 2.91, 21.97], [2.81, 8.93, 21.97], [0.95, 1.02, 22.09], [4.67, 10.96, 21.83], [4.8, 7.03, 22.09], [1.08, 4.94, 21.83], [5.74, 11.68, 23.5], [0.01, 5.67, 23.5], [4.11, 2.97, 23.46], [1.64, 8.98, 23.46], [0.18, 3.32, 23.67], [5.56, 9.34, 23.67], [4.1, 1.07, 23.65], [1.95, 10.88, 23.7], [1.65, 7.08, 23.65], [3.8, 4.87, 23.7], [5.75, 8.94, 46.77], [5.74, 5.95, 45.48], [4.31, 7.44, 44.01], [1.43, 7.44, 44.01], [5.74, 8.94, 42.55], [5.74, 5.93, 41.32], [5.75, 8.94, 39.04], [5.75, 5.94, 37.83], [4.31, 7.43, 36.37], [1.43, 7.44, 36.37], [5.74, 8.94, 34.91], [5.74, 5.93, 33.7], [5.75, 8.94, 31.42], [5.74, 5.94, 30.24], [4.31, 7.44, 28.74], [1.44, 7.44, 28.75], [0.01, 8.96, 27.3], [5.74, 5.95, 26.25], [5.75, 2.92, 46.77], [5.74, 11.96, 45.48], [4.31, 1.43, 44.01], [1.43, 1.43, 44.01], [5.74, 2.93, 42.55], [5.74, 11.95, 41.32], [5.75, 2.93, 39.04], [5.75, 11.95, 37.83], [4.31, 1.42, 36.37], [1.43, 1.42, 36.37], [5.74, 2.93, 34.91], [5.74, 11.95, 33.7], [5.75, 2.93, 31.42], [5.75, 11.95, 30.24], [4.31, 1.43, 28.74], [1.44, 1.42, 28.75], [5.73, 2.94, 27.3], [0.0, 11.97, 26.25], [2.87, 11.94, 46.77], [2.86, 8.95, 45.48], [1.43, 10.45, 44.01], [4.31, 10.45, 44.01], [2.87, 11.95, 42.55], [2.87, 8.94, 41.32], [2.87, 11.95, 39.04], [2.87, 8.95, 37.83], [1.43, 10.44, 36.37], [4.31, 10.44, 36.37], [2.87, 11.95, 34.91], [2.87, 8.94, 33.7], [2.87, 11.95, 31.42], [2.87, 8.95, 30.22], [1.44, 10.44, 28.75], [4.31, 10.44, 28.75], [2.87, 11.96, 27.26], [2.88, 8.91, 26.08], [2.87, 5.93, 46.77], [2.86, 2.94, 45.48], [1.43, 4.43, 44.01], [4.31, 4.43, 44.01], [2.87, 5.94, 42.55], [2.87, 2.93, 41.32], [2.87, 5.93, 39.04], [2.87, 2.93, 37.83], [1.43, 4.43, 36.37], [4.31, 4.43, 36.37], [2.87, 5.93, 34.91], [2.87, 2.93, 33.7], [2.87, 5.93, 31.42], [2.87, 2.93, 30.22], [1.43, 4.43, 28.75], [4.31, 4.43, 28.75], [2.86, 5.95, 27.26], [2.87, 2.9, 26.08]], "relaxed_positions_A": [[5.73, 11.67, 7.19], [0.03, 5.65, 7.19], [4.19, 2.96, 7.27], [1.57, 8.97, 7.27], [0.24, 3.33, 7.09], [5.51, 9.35, 7.09], [4.14, 1.07, 7.04], [1.91, 10.85, 6.99], [1.61, 7.08, 7.04], [3.85, 4.84, 6.99], [2.87, 0.06, 8.61], [2.88, 6.08, 8.61], [1.09, 2.98, 8.72], [4.67, 9.0, 8.72], [2.98, 2.9, 8.74], [2.77, 8.91, 8.74], [0.97, 1.01, 8.63], [4.65, 10.97, 8.9], [4.79, 7.02, 8.63], [1.11, 4.96, 8.9], [5.74, 0.05, 10.4], [0.01, 6.07, 10.4], [3.88, 3.02, 10.42], [1.87, 9.03, 10.42], [0.05, 2.94, 10.36], [5.7, 8.95, 10.36], [3.82, 1.06, 10.41], [1.88, 10.99, 10.35], [1.93, 7.07, 10.41], [3.88, 4.97, 10.35], [2.88, 0.0, 12.04], [2.88, 6.01, 12.04], [0.96, 3.01, 12.04], [4.79, 9.02, 12.04], [2.88, 3.01, 12.04], [2.88, 9.02, 12.04], [0.96, 1.05, 12.04], [4.79, 10.98, 12.04], [4.79, 7.07, 12.04], [0.96, 4.96, 12.04], [5.75, 0.0, 13.7], [5.75, 6.01, 13.7], [3.84, 3.01, 13.7], [1.92, 9.02, 13.7], [5.75, 3.01, 13.7], [5.75, 9.02, 13.7], [3.84, 1.05, 13.7], [1.92, 10.98, 13.7], [1.92, 7.07, 13.7], [3.84, 4.96, 13.7], [2.88, 0.0, 15.36], [2.88, 6.01, 15.36], [0.96, 3.01, 15.36], [4.79, 9.02, 15.36], [2.88, 3.01, 15.36], [2.88, 9.02, 15.36], [0.96, 1.05, 15.36], [4.79, 10.98, 15.36], [4.79, 7.07, 15.36], [0.96, 4.96, 15.36], [5.75, 0.0, 17.02], [5.75, 6.01, 17.02], [3.84, 3.01, 17.02], [1.92, 9.02, 17.02], [5.75, 3.01, 17.02], [5.75, 9.02, 17.02], [3.84, 1.05, 17.02], [1.92, 10.98, 17.02], [1.92, 7.07, 17.02], [3.84, 4.96, 17.02], [2.88, 0.0, 18.68], [2.88, 6.01, 18.68], [0.96, 3.01, 18.68], [4.79, 9.02, 18.68], [2.88, 3.01, 18.68], [2.88, 9.02, 18.68], [0.96, 1.05, 18.68], [4.79, 10.98, 18.68], [4.79, 7.07, 18.68], [0.96, 4.96, 18.68], [5.74, 0.05, 20.31], [0.01, 6.06, 20.31], [3.87, 3.02, 20.31], [1.88, 9.03, 20.31], [0.03, 2.94, 20.36], [5.72, 8.96, 20.37], [3.82, 1.06, 20.32], [1.88, 10.99, 20.37], [1.93, 7.07, 20.32], [3.87, 4.97, 20.38], [2.88, 0.08, 22.09], [2.87, 6.09, 22.09], [1.04, 2.98, 22.02], [4.71, 9.0, 22.02], [2.94, 2.9, 21.98], [2.81, 8.92, 21.98], [0.95, 1.02, 22.09], [4.67, 10.96, 21.84], [4.8, 7.04, 22.09], [1.08, 4.95, 21.84], [5.74, 11.7, 23.5], [0.01, 5.68, 23.5], [4.11, 2.98, 23.46], [1.64, 8.99, 23.46], [0.18, 3.32, 23.67], [5.57, 9.33, 23.67], [4.1, 1.08, 23.66], [1.95, 10.89, 23.7], [1.65, 7.09, 23.66], [3.8, 4.87, 23.7], [5.75, 8.93, 46.76], [5.74, 5.94, 45.47], [4.31, 7.44, 44.0], [1.43, 7.44, 44.0], [5.75, 8.94, 42.53], [5.75, 5.93, 41.31], [5.75, 8.94, 39.03], [5.75, 5.94, 37.82], [4.31, 7.43, 36.36], [1.43, 7.44, 36.36], [5.75, 8.94, 34.9], [5.75, 5.93, 33.69], [5.75, 8.94, 31.41], [5.75, 5.94, 30.2], [4.31, 7.44, 28.74], [1.44, 7.44, 28.74], [0.01, 8.95, 27.29], [5.74, 5.94, 26.26], [5.75, 2.92, 46.76], [5.74, 11.96, 45.47], [4.31, 1.42, 44.0], [1.43, 1.42, 44.0], [5.75, 2.93, 42.53], [5.75, 11.94, 41.31], [5.75, 2.92, 39.03], [5.75, 11.95, 37.82], [4.31, 1.42, 36.36], [1.43, 1.42, 36.36], [5.75, 2.93, 34.9], [5.75, 11.94, 33.69], [5.75, 2.92, 31.41], [5.75, 11.95, 30.2], [4.31, 1.42, 28.74], [1.43, 1.42, 28.74], [5.74, 2.94, 27.29], [-0.0, 11.95, 26.26], [2.87, 11.94, 46.76], [2.87, 8.95, 45.47], [1.44, 10.44, 44.0], [4.31, 10.44, 44.0], [2.87, 11.95, 42.53], [2.87, 8.94, 41.31], [2.87, 11.94, 39.03], [2.87, 8.94, 37.82], [1.43, 10.44, 36.36], [4.31, 10.44, 36.36], [2.87, 11.95, 34.9], [2.87, 8.94, 33.69], [2.87, 11.94, 31.41], [2.88, 8.94, 30.18], [1.44, 10.44, 28.75], [4.32, 10.44, 28.74], [2.87, 11.95, 27.24], [2.9, 8.91, 26.1], [2.87, 5.93, 46.76], [2.87, 2.94, 45.47], [1.44, 4.43, 44.0], [4.31, 4.43, 44.0], [2.87, 5.94, 42.53], [2.87, 2.92, 41.31], [2.87, 5.93, 39.03], [2.87, 2.93, 37.82], [1.43, 4.43, 36.36], [4.31, 4.43, 36.36], [2.87, 5.93, 34.9], [2.87, 2.92, 33.69], [2.87, 5.93, 31.41], [2.87, 2.93, 30.18], [1.43, 4.42, 28.74], [4.3, 4.43, 28.74], [2.87, 5.94, 27.24], [2.85, 2.9, 26.09]], "largest_force_eV_per_A": 0.079}, "notes_on_the_results": {"warnings": ["The comparison with measurements had no search of the whole zone, and took every spin–orbit shift from r²SCAN, so it doesn't test how the edges of PbBrF are found here."]}, "run_times": ["structure search with the learned potential PET-MAD and D3 (182 atoms): 833 s on 16 vCPUs (AMD EPYC).", "r²SCAN+rVV10 potentials and edges of a bulk crystal in our DFT code, 2 runs (6 to 10 atoms): 6 s each on 16 vCPUs (AMD EPYC).", "HSE06 band edges of a bulk crystal in our DFT code, 2 runs (6 to 10 atoms): 7 to 8 s each on 16 vCPUs (AMD EPYC).", "r²SCAN+rVV10 relaxation of a slab in our DFT code, 3 runs (72 to 182 atoms): 153 to 721 s each on 16 vCPUs (AMD EPYC, Intel Xeon).", "r²SCAN+rVV10 single point of a slab in our DFT code, 3 runs (72 to 182 atoms): 67 to 544 s each on 16 vCPUs (Intel Xeon).", "HSE06 band edges of InGaO₃, at listed points and over the zone, in our DFT code (10 atoms): 13 s on 16 vCPUs (AMD EPYC).", "HSE06 band edges of PbBrF, at listed points and over the zone, in our DFT code (6 atoms): 11 s on 16 vCPUs (AMD EPYC).", "HSE06 band edges of PbBrF over the zone, without and with spin–orbit coupling, each started from r²SCAN, in our DFT code (6 atoms): 114 s on 16 vCPUs (Intel Xeon)."]}